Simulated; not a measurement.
{"formula": "MoNi12In3", "space_group": "P4/mmm", "property": "Bader charges", "method": {"name": "r²SCAN, with Bader's analysis of the density", "program": "our DFT code", "known_error": "In our tests on over 100 crystals, our DFT code's and VASP's mean charges of an element differed by 0.01 e in the median, and by about 0.3 e at most, in perchlorates, where our DFT code's match a calculation with all the electrons."}, "notes": ["A Bader charge is not an oxidation state: in a salt it's usually smaller, and in an alloy it also counts how the atoms share the space.", "Our own script averages the atoms' charges, and gives any maximum of the density on a bond between two like atoms of a non-metal or metalloid to those atoms.", "Electrons between the atoms, as in an electride, count as an atom's unless the density has a maximum there."], "caution": "The crystal's structure or ground state is in some doubt; see the notes after the results.", "values": {"mean_charges_e": {"Mo": 0.79, "Ni": -0.2, "In": 0.53}, "mean_basin_volumes_Å3": {"Mo": 12.8, "Ni": 11.8, "In": 14.1}}, "structure": {"cell": {"a": 3.669, "c": 14.661}, "sites": [["Mo", "1a", 0, 0, 0], ["Ni", "1c", 0.5, 0.5, 0], ["Ni", "1d", 0.5, 0.5, 0.5], ["Ni", "2h", 0.5, 0.5, 0.2442], ["Ni", "4i", 0, 0.5, 0.1155], ["Ni", "4i", 0, 0.5, 0.3735], ["In", "1b", 0, 0, 0.5], ["In", "2g", 0, 0, 0.2477]], "relaxed_in": "r²SCAN", "starting_structure": "a guess, made by putting other elements into a known structure and scaling its cell"}, "ground_state": {"method": "r²SCAN", "program": "our DFT code", "energy_above_hull_meV_per_atom": 43, "magnetic_order": "ferromagnetic", "kind_of_order_is_decided_in_this_method": false}, "notes_on_the_results": {"notes": ["The remaining notes are on the crystal's structure and ground state.", "The magnetic order is undecided, since the lowest states are too close to rank with confidence. DFT often gives a metal weak moments that the real one lacks, so this one's may not be real."]}, "run_times": {"this_property": ["Our DFT code, r²SCAN single point with Bader charges (16 atoms, 1,296 k-points, spin-polarised): 89 s on 16 vCPUs (Intel Xeon)."]}}